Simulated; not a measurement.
{"formula": "Y2Al2Ge", "space_group": "Cmcm", "property": "Bader charges", "method": {"name": "r²SCAN, with Bader's analysis of the density", "program": "our DFT code", "known_error": "In our tests on over 100 crystals, our DFT code's and VASP's mean charges of an element differed by 0.01 e in the median, and by about 0.3 e at most, in perchlorates, where our DFT code's match a calculation with all the electrons."}, "notes": ["A Bader charge is not an oxidation state: in a salt it's usually smaller, and in an alloy it also counts how the atoms share the space.", "Our own script averages the atoms' charges, and gives any maximum of the density on a bond between two like atoms of a non-metal or metalloid to those atoms.", "Electrons between the atoms, as in an electride, count as an atom's unless the density has a maximum there."], "caution": "Some of these results are doubtful; see the notes after them.", "values": {"mean_charges_e": {"Y": 1.54, "Al": null, "Ge": -2.38}, "mean_basin_volumes_Å3": {"Y": 17.5, "Al": 20.3, "Ge": 33.8}, "electrons_outside_the_atoms_per_formula_unit": null}, "structure": {"cell": {"a": 3.94, "b": 26.037, "c": 4.371}, "sites": [["Y", "4c", 0, 0.0761, 0.25], ["Y", "4c", 0, 0.7044, 0.25], ["Al", "4c", 0, 0.379, 0.25], ["Al", "4c", 0, 0.4756, 0.25], ["Ge", "4c", 0, 0.8191, 0.25]], "relaxed_in": "r²SCAN", "starting_structure": "a guess, made by putting other elements into another crystal's structure, and relaxing or resizing it with learned potentials"}, "ground_state": {"method": "r²SCAN", "program": "our DFT code", "energy_above_hull_meV_per_atom": 24, "magnetic_order": "none"}, "notes_on_the_results": {"notes": ["The density has maxima away from the nuclei, whose 0.47 electrons per formula unit belong to no atom.", "Some are so faint that a small change of the density could remove them. Al has −0.11 e with them and about −0.35 without, so its charge is not settled.", "The basins leave out 2% of the cell, where the density is under 0.001 electrons per bohr³ or belongs to no atom."]}, "run_times": {"this_property": ["Our DFT code, r²SCAN single point with Bader charges (10 atoms, 495 k-points): 12 s on 16 vCPUs (AMD EPYC)."]}}